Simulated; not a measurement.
{"material": "R3m MoS₂(0001) on F-43m ZnSe(110)", "family": "junctions of semiconductors and insulators", "design": {"substrate": "ZnSe", "film": "MoS2 R3m", "fit": 1}, "method": "One abrupt interface between two stoichiometric slabs in vacuum, at 0 K, with the film strained to the substrate. Indices are on the axes of each space group's standard setting. Each crystal was relaxed beforehand in r²SCAN+rVV10 in VASP. The learned potential PET-MAD ranked its faces and endings, and with D3 chose the arrangement, and but for magnetic metals and some other magnets set the film's thinning and inner displacements and each slab's far face, which DFT holds as they are. r²SCAN+rVV10 in our DFT code (PAW, 480 eV, dipole correction) relaxed up to 6 Å on each side of the interface, and the same atoms of each slab alone, for up to three pairs of endings. The values are those of the pair with the highest work of separation less the cost of its two cuts, which is the potential's less what the bare slabs gain in DFT. Band edges are those of the unstrained bulk crystals in HSE06, plus any spin–orbit shift from r²SCAN in VASP, lined up by the atoms' potentials in each slab's middle, and followed to the interface along any field there.", "check_against_measurements": {"summary": "The valence offsets were compared with published measurements on 103 pairs, whatever face was measured, and the conduction offsets on 40, many of them derived from measured gaps. They were 0.91 and 0.93 eV off (root mean square). Half of the valence offsets were within 0.38 eV, but 19 missed by over 1 eV, and the worst by 3.9 eV. Sorted afterwards, those with a face that is said to be made neutral by a partly filled plane, or with a warning of a field, did no better than predicting no change, and those with a gap of over 6 eV were about 1.2 eV off. The work and the dipole are unchecked. About a fifth of the library was added after this comparison: most of its magnets, ordered alloys and semimetals, every crystal of over 24 atoms, and those with Pr, Nd or a noble gas.", "properties": {"valence offset": {"bar": "missed, with a mean error in a change of 0.92 eV, against a bar of 0.35 and 1.76 for predicting no change", "least_change_taken_as_resolved": "0.95 eV"}, "conduction offset": {"bar": "missed, with a mean error in a change of 0.70 eV, against a bar of 0.35 and 1.42 for predicting no change", "least_change_taken_as_resolved": "0.95 eV"}}}, "known_limit": "Our DFT code often warns that a k-mesh, which is shifted off Γ, lacks the crystal's symmetry. For 107 bulk crystals with that warning, the HSE06 gaps were within 0.1 eV of VASP's. Its effect on the slabs is untested.", "warnings": ["Nothing tests how far the two crystals would react in time, or whether this interface could be grown. Other faces, endings or oxygen contents can give very different values."], "substrate": {"formula": "ZnSe", "space_group": "F-43m", "lattice_lengths_A": [5.645, 5.645, 5.645], "face": "(110)", "cells_in_the_ending": 1, "outer_planes_before_relaxing": "ZnSe, ZnSe at 2.0 Å", "on_the_relaxed_bare_face": "each element's outermost atom lies at a depth of 0.0 Å for Se and 0.6 Å for Zn", "hse06_gap_eV": 2.34, "r2scan_rvv10_gap_without_spin_orbit_coupling_eV": 1.87, "spin_orbit_coupling_included": true, "bare_ionisation_energy_eV": 6.18, "bare_electron_affinity_eV": 3.84}, "film": {"formula": "MoS2", "space_group": "R3m", "lattice_lengths_A": [3.178, 3.178, 18.608], "face": "(0001)", "cells_in_the_ending": 1, "outer_planes_before_relaxing": "S, Mo at 1.6 Å", "on_the_relaxed_bare_face": "each element's outermost atom lies at a depth of 0.0 Å for S and 1.5 Å for Mo", "note": "The lattice lengths are the unstrained crystal's, and the bare levels the strained film's.", "hse06_gap_eV": 1.41, "r2scan_rvv10_gap_without_spin_orbit_coupling_eV": 1.02, "spin_orbit_coupling_included": true, "bare_ionisation_energy_eV": 5.81, "bare_electron_affinity_eV": 4.4}, "fit": "10 cells of MoS₂(0001) on 4 of ZnSe(110), with [10-10] along [001], in 90.1 Å² and 200 atoms; the film is strained by +2.6% and +0.5% in the plane and −0.5% along its normal", "values": {"valence_offset_eV": 0.42, "conduction_offset_eV": -0.51, "work_of_separation_J_per_m2": 0.24, "shortest_distance_across_A": 3.44, "interface_dipole_eV": 0.05, "alignment": "straddling (type I), with the lower conduction edge in MoS₂ and the higher valence edge in MoS₂"}, "standard_errors": {}, "definitions": {"valence_offset_eV": "The film's valence edge less the substrate's.", "conduction_offset_eV": "The film's conduction edge less the substrate's.", "work_of_separation_J_per_m2": "The energy to part the interface into two relaxed slabs, with the film still strained.", "shortest_distance_across_A": "The shortest distance between an atom of the substrate and one of the film.", "interface_dipole_eV": "How far joining raises the film's levels against the substrate's, from where a common vacuum level puts them."}, "search": ["the learned potential PET-MAD, with D3's dispersion, relaxed 32 placings, and has a work of separation of 0.26 J/m² for this one", "ZnSe ends, before relaxing and in one cell of its face, in ZnSe, ZnSe at 2.0 Å", "MoS₂ ends, before relaxing and in one cell of its face, in S, Mo at 1.6 Å"], "other_endings": [], "bonding": "shortest distance across 3.44 Å (S–Se, the film's atom first); contacts within 1.17 times their covalent radii and 0.7 Å of both atoms' shortest: none", "structure": {"cell_A": [[0.0, 5.645, 0.0], [-15.966, 0.0, 0.0], [0.0, 0.0, 56.0]], "symbols": "Zn Se Zn Se Zn Se Zn Se Zn Se Zn Se Zn Se Zn Se Zn Se Zn Se Zn Se Zn Se Zn Se Zn Se Zn Se Zn Se Zn Se Zn Se Zn Se Zn Se Zn Se Zn Se Zn Se Zn Se Zn Se Zn Se Zn Se Zn Se Zn Se Zn Se Zn Se Zn Se Zn Se Zn Se Zn Se Zn Se Zn Se Zn Se Zn Se Zn Se S Mo S S Mo S S Mo S S Mo S S Mo S S Mo S S Mo S S Mo S S Mo S S Mo S S Mo S S Mo S S Mo S S Mo S S Mo S S Mo S S Mo S S Mo S S Mo S S Mo S S Mo S S Mo S S Mo S S Mo S S Mo S S Mo S S Mo S S Mo S S Mo S S Mo S S Mo S S Mo S S Mo S S Mo S S Mo S S Mo S S Mo S S Mo S S Mo S S Mo S", "substrate_atoms": 80, "positions_from_the_learned_potential_A": [[-9.98, 3.24, 7.21], [-7.99, 4.36, 6.58], [-11.97, 5.63, 8.65], [-9.98, 1.41, 8.75], [-9.98, 2.83, 10.75], [-11.97, 4.25, 10.71], [-11.97, 0.0, 12.72], [-9.98, 1.41, 12.72], [-9.98, 2.82, 14.72], [-11.97, 4.23, 14.72], [-11.97, 0.0, 16.71], [-9.98, 1.41, 16.71], [-9.98, 2.82, 18.71], [-11.97, 4.23, 18.71], [-11.97, 0.01, 20.68], [-9.98, 1.43, 20.71], [-9.98, 2.81, 22.76], [-11.98, 4.23, 22.68], [-11.97, 0.39, 24.24], [-9.98, 1.54, 24.82], [-5.99, 3.24, 7.21], [-3.99, 4.36, 6.58], [-7.98, 5.63, 8.65], [-5.99, 1.41, 8.75], [-5.99, 2.83, 10.75], [-7.98, 4.25, 10.71], [-7.98, 0.0, 12.72], [-5.99, 1.41, 12.72], [-5.99, 2.82, 14.72], [-7.98, 4.23, 14.72], [-7.98, 0.0, 16.71], [-5.99, 1.41, 16.71], [-5.99, 2.82, 18.71], [-7.98, 4.23, 18.71], [-7.98, 0.01, 20.68], [-5.98, 1.43, 20.71], [-5.98, 2.81, 22.76], [-7.98, 4.23, 22.68], [-7.99, 0.39, 24.24], [-5.99, 1.53, 24.81], [-2.0, 3.24, 7.21], [-0.0, 4.36, 6.58], [-3.99, 5.63, 8.65], [-2.0, 1.41, 8.75], [-1.99, 2.83, 10.75], [-3.99, 4.25, 10.71], [-3.99, 0.0, 12.72], [-2.0, 1.41, 12.72], [-2.0, 2.82, 14.72], [-3.99, 4.23, 14.72], [-3.99, 0.0, 16.71], [-2.0, 1.41, 16.71], [-2.0, 2.82, 18.71], [-3.99, 4.23, 18.71], [-3.99, 0.01, 20.68], [-1.99, 1.43, 20.72], [-2.0, 2.8, 22.77], [-3.99, 4.23, 22.68], [-3.99, 0.38, 24.26], [-1.99, 1.52, 24.82], [-13.97, 3.24, 7.21], [-11.98, 4.36, 6.58], [-15.96, 5.63, 8.65], [-13.97, 1.41, 8.75], [-13.97, 2.83, 10.75], [-15.97, 4.25, 10.71], [0.0, 0.0, 12.72], [-13.97, 1.41, 12.72], [-13.97, 2.82, 14.72], [0.0, 4.23, 14.72], [0.0, 0.0, 16.71], [-13.97, 1.41, 16.71], [-13.97, 2.82, 18.71], [0.0, 4.23, 18.71], [-15.96, 0.01, 20.68], [-13.97, 1.43, 20.71], [-13.97, 2.81, 22.76], [-0.0, 4.23, 22.68], [-15.96, 0.38, 24.26], [-13.96, 1.53, 24.82], [-3.57, 0.23, 49.42], [-3.57, 2.1, 47.88], [-3.57, 0.23, 46.33], [-1.97, 4.91, 43.31], [-1.97, 1.14, 41.76], [-1.97, 4.91, 40.22], [-1.97, 1.15, 37.13], [-3.57, 0.2, 35.59], [-1.97, 1.15, 34.05], [-3.57, 0.2, 31.02], [-3.57, 2.08, 29.48], [-3.57, 0.19, 27.94], [-6.76, 0.23, 49.42], [-6.76, 2.1, 47.88], [-6.76, 0.23, 46.33], [-5.16, 4.91, 43.31], [-5.16, 1.14, 41.76], [-5.16, 4.91, 40.22], [-5.16, 1.15, 37.13], [-6.76, 0.2, 35.59], [-5.16, 1.15, 34.05], [-6.76, 0.19, 31.03], [-6.76, 2.07, 29.48], [-6.77, 0.18, 27.95], [-5.17, 3.05, 49.42], [-5.17, 4.92, 47.88], [-5.17, 3.05, 46.33], [-3.57, 2.09, 43.31], [-3.57, 3.97, 41.76], [-3.57, 2.09, 40.22], [-3.57, 3.97, 37.13], [-5.16, 3.03, 35.59], [-3.57, 3.97, 34.05], [-5.16, 3.02, 31.03], [-5.17, 4.89, 29.49], [-5.16, 3.03, 27.94], [-9.96, 0.23, 49.42], [-9.96, 2.1, 47.88], [-9.96, 0.23, 46.33], [-8.36, 4.91, 43.31], [-8.36, 1.14, 41.76], [-8.36, 4.91, 40.22], [-8.36, 1.15, 37.13], [-9.95, 0.2, 35.59], [-8.36, 1.15, 34.05], [-9.95, 0.19, 31.04], [-9.95, 2.06, 29.48], [-9.95, 0.17, 27.96], [-8.36, 3.05, 49.42], [-8.36, 4.92, 47.88], [-8.36, 3.05, 46.33], [-6.76, 2.09, 43.31], [-6.76, 3.97, 41.76], [-6.76, 2.09, 40.22], [-6.76, 3.97, 37.13], [-8.36, 3.03, 35.59], [-6.76, 3.97, 34.05], [-8.36, 3.01, 31.03], [-8.36, 4.88, 29.5], [-8.36, 3.01, 27.94], [-13.15, 0.23, 49.42], [-13.15, 2.1, 47.88], [-13.15, 0.23, 46.33], [-11.55, 4.91, 43.31], [-11.55, 1.14, 41.76], [-11.55, 4.91, 40.22], [-11.55, 1.15, 37.13], [-13.15, 0.2, 35.59], [-11.55, 1.15, 34.05], [-13.15, 0.19, 31.03], [-13.15, 2.07, 29.48], [-13.13, 0.18, 27.95], [-11.55, 3.05, 49.42], [-11.55, 4.92, 47.88], [-11.55, 3.05, 46.33], [-9.95, 2.09, 43.31], [-9.95, 3.97, 41.76], [-9.95, 2.09, 40.22], [-9.95, 3.97, 37.13], [-11.55, 3.03, 35.59], [-9.95, 3.97, 34.05], [-11.55, 3.0, 31.03], [-11.55, 4.88, 29.5], [-11.55, 3.01, 27.94], [-0.38, 0.23, 49.42], [-0.38, 2.1, 47.88], [-0.38, 0.23, 46.33], [-14.74, 4.91, 43.31], [-14.74, 1.14, 41.76], [-14.74, 4.91, 40.22], [-14.74, 1.15, 37.13], [-0.37, 0.2, 35.59], [-14.74, 1.15, 34.05], [-0.38, 0.2, 31.02], [-0.38, 2.08, 29.48], [-0.37, 0.19, 27.93], [-14.74, 3.05, 49.42], [-14.75, 4.92, 47.88], [-14.74, 3.05, 46.33], [-13.15, 2.09, 43.31], [-13.15, 3.97, 41.76], [-13.15, 2.09, 40.22], [-13.15, 3.97, 37.13], [-14.74, 3.03, 35.59], [-13.15, 3.97, 34.05], [-14.74, 3.02, 31.02], [-14.74, 4.89, 29.49], [-14.74, 3.03, 27.94], [-1.97, 3.05, 49.42], [-1.97, 4.92, 47.88], [-1.97, 3.05, 46.33], [-0.37, 2.09, 43.31], [-0.37, 3.97, 41.76], [-0.37, 2.09, 40.22], [-0.37, 3.97, 37.13], [-1.97, 3.03, 35.59], [-0.37, 3.97, 34.05], [-1.97, 3.02, 31.02], [-1.97, 4.9, 29.48], [-1.97, 3.03, 27.94]], "relaxed_positions_A": [[-9.98, 3.24, 7.21], [-7.99, 4.36, 6.58], [-11.97, 5.63, 8.65], [-9.98, 1.41, 8.75], [-9.98, 2.83, 10.75], [-11.97, 4.25, 10.71], [-11.97, 0.0, 12.72], [-9.98, 1.41, 12.72], [-9.98, 2.82, 14.72], [-11.97, 4.23, 14.72], [-11.97, 0.0, 16.71], [-9.98, 1.41, 16.71], [-9.98, 2.82, 18.71], [-11.97, 4.23, 18.71], [-11.97, 0.01, 20.68], [-9.98, 1.43, 20.71], [-9.98, 2.81, 22.76], [-11.98, 4.23, 22.67], [-11.97, 0.39, 24.23], [-9.98, 1.55, 24.82], [-5.99, 3.24, 7.21], [-3.99, 4.36, 6.58], [-7.98, 5.63, 8.65], [-5.99, 1.41, 8.75], [-5.99, 2.83, 10.75], [-7.98, 4.25, 10.71], [-7.98, 0.0, 12.72], [-5.99, 1.41, 12.72], [-5.99, 2.82, 14.72], [-7.98, 4.23, 14.72], [-7.98, 0.0, 16.71], [-5.99, 1.41, 16.71], [-5.99, 2.82, 18.71], [-7.98, 4.23, 18.71], [-7.98, 0.01, 20.68], [-5.99, 1.43, 20.71], [-5.98, 2.81, 22.77], [-7.98, 4.23, 22.67], [-7.99, 0.39, 24.22], [-5.99, 1.53, 24.82], [-2.0, 3.24, 7.21], [-0.0, 4.36, 6.58], [-3.99, 5.63, 8.65], [-2.0, 1.41, 8.75], [-1.99, 2.83, 10.75], [-3.99, 4.25, 10.71], [-3.99, 0.0, 12.72], [-2.0, 1.41, 12.72], [-2.0, 2.82, 14.72], [-3.99, 4.23, 14.72], [-3.99, 0.0, 16.71], [-2.0, 1.41, 16.71], [-2.0, 2.82, 18.71], [-3.99, 4.23, 18.71], [-3.99, 0.01, 20.68], [-2.0, 1.43, 20.72], [-2.0, 2.8, 22.77], [-3.99, 4.22, 22.67], [-4.0, 0.38, 24.24], [-2.0, 1.52, 24.82], [-13.97, 3.24, 7.21], [-11.98, 4.36, 6.58], [-15.96, 5.63, 8.65], [-13.97, 1.41, 8.75], [-13.97, 2.83, 10.75], [-15.97, 4.25, 10.71], [0.0, 0.0, 12.72], [-13.97, 1.41, 12.72], [-13.97, 2.82, 14.72], [0.0, 4.23, 14.72], [0.0, 0.0, 16.71], [-13.97, 1.41, 16.71], [-13.97, 2.82, 18.71], [0.0, 4.23, 18.71], [-15.97, 0.01, 20.68], [-13.97, 1.43, 20.71], [-13.97, 2.81, 22.77], [-0.0, 4.22, 22.67], [-15.96, 0.38, 24.24], [-13.96, 1.53, 24.82], [-3.57, 0.24, 49.47], [-3.57, 2.12, 47.92], [-3.57, 0.24, 46.38], [-1.97, 4.93, 43.35], [-1.97, 1.16, 41.81], [-1.97, 4.93, 40.27], [-1.97, 1.16, 37.18], [-3.57, 0.22, 35.64], [-1.97, 1.17, 34.1], [-3.57, 0.2, 31.03], [-3.57, 2.08, 29.49], [-3.58, 0.19, 27.95], [-6.76, 0.24, 49.47], [-6.76, 2.12, 47.92], [-6.76, 0.24, 46.38], [-5.16, 4.93, 43.35], [-5.16, 1.16, 41.81], [-5.16, 4.93, 40.27], [-5.16, 1.16, 37.18], [-6.76, 0.22, 35.64], [-5.16, 1.17, 34.1], [-6.76, 0.19, 31.04], [-6.76, 2.06, 29.49], [-6.77, 0.18, 27.96], [-5.17, 3.06, 49.47], [-5.17, 4.94, 47.92], [-5.16, 3.07, 46.38], [-3.57, 2.1, 43.35], [-3.57, 3.98, 41.81], [-3.57, 2.11, 40.27], [-3.57, 3.99, 37.18], [-5.16, 3.04, 35.64], [-3.57, 3.99, 34.1], [-5.16, 3.01, 31.03], [-5.17, 4.89, 29.5], [-5.16, 3.02, 27.95], [-9.95, 0.24, 49.47], [-9.96, 2.12, 47.92], [-9.95, 0.24, 46.38], [-8.36, 4.93, 43.35], [-8.36, 1.16, 41.81], [-8.36, 4.93, 40.27], [-8.36, 1.16, 37.18], [-9.95, 0.22, 35.64], [-8.36, 1.17, 34.1], [-9.95, 0.19, 31.04], [-9.95, 2.06, 29.49], [-9.95, 0.17, 27.97], [-8.36, 3.06, 49.47], [-8.36, 4.94, 47.92], [-8.36, 3.07, 46.38], [-6.76, 2.1, 43.35], [-6.76, 3.98, 41.81], [-6.76, 2.11, 40.27], [-6.76, 3.99, 37.18], [-8.36, 3.04, 35.64], [-6.76, 3.99, 34.1], [-8.36, 3.0, 31.03], [-8.36, 4.88, 29.51], [-8.36, 3.01, 27.95], [-13.15, 0.24, 49.47], [-13.15, 2.12, 47.92], [-13.15, 0.24, 46.38], [-11.55, 4.93, 43.35], [-11.55, 1.16, 41.81], [-11.55, 4.93, 40.27], [-11.55, 1.16, 37.18], [-13.15, 0.22, 35.64], [-11.55, 1.17, 34.1], [-13.15, 0.19, 31.04], [-13.15, 2.06, 29.49], [-13.14, 0.18, 27.96], [-11.55, 3.06, 49.47], [-11.55, 4.94, 47.92], [-11.55, 3.07, 46.38], [-9.95, 2.1, 43.35], [-9.95, 3.98, 41.81], [-9.95, 2.11, 40.27], [-9.95, 3.99, 37.18], [-11.55, 3.04, 35.64], [-9.95, 3.99, 34.1], [-11.55, 3.0, 31.03], [-11.55, 4.88, 29.51], [-11.55, 3.01, 27.95], [-0.38, 0.24, 49.47], [-0.38, 2.12, 47.92], [-0.38, 0.24, 46.38], [-14.74, 4.93, 43.35], [-14.74, 1.16, 41.81], [-14.74, 4.93, 40.27], [-14.74, 1.16, 37.18], [-0.37, 0.22, 35.64], [-14.74, 1.17, 34.1], [-0.38, 0.2, 31.03], [-0.37, 2.08, 29.49], [-0.37, 0.19, 27.95], [-14.74, 3.06, 49.47], [-14.74, 4.94, 47.92], [-14.74, 3.07, 46.38], [-13.15, 2.1, 43.35], [-13.15, 3.98, 41.81], [-13.15, 2.11, 40.27], [-13.15, 3.99, 37.18], [-14.74, 3.04, 35.64], [-13.15, 3.99, 34.1], [-14.75, 3.01, 31.03], [-14.74, 4.89, 29.5], [-14.74, 3.02, 27.95], [-1.97, 3.06, 49.47], [-1.97, 4.94, 47.92], [-1.97, 3.07, 46.38], [-0.37, 2.1, 43.35], [-0.37, 3.98, 41.81], [-0.37, 2.11, 40.27], [-0.37, 3.99, 37.18], [-1.97, 3.04, 35.64], [-0.37, 3.99, 34.1], [-1.97, 3.02, 31.03], [-1.97, 4.9, 29.49], [-1.97, 3.03, 27.96]], "largest_force_eV_per_A": 0.028}, "run_times": ["structure search with the learned potential PET-MAD and D3 (200 atoms): 202 s on 16 vCPUs (AMD EPYC).", "r²SCAN+rVV10 potentials and edges of a bulk crystal in our DFT code, 2 runs (2 to 3 atoms): 5 to 9 s each on 16 vCPUs (AMD EPYC, Intel Xeon).", "HSE06 band edges of a bulk crystal in our DFT code, 2 runs (2 to 3 atoms): 6 to 17 s each on 16 vCPUs (AMD EPYC).", "r²SCAN+rVV10 relaxation of a slab in our DFT code, 3 runs (80 to 200 atoms): 79 to 1,251 s each on 16 vCPUs (AMD EPYC, Intel Xeon).", "r²SCAN+rVV10 single point of a slab in our DFT code, 3 runs (80 to 200 atoms): 67 to 875 s each on 16 vCPUs (AMD EPYC, Intel Xeon)."]}